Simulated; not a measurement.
{"series": "Adsorption of ammonia and the methylamines on amorphous SiO₂ with 4.1 Si–CH₃ per nm²", "what_changes": "the number of methyl groups", "about": "These values are gathered from the members' own records, and the series may have further members that aren't given here. A pair of members is compared in the methods that have both. The methods disagree on it if two put it in opposite orders, each by more than any stated margin, and it's otherwise too close to tell if one is within that margin. Signs are counted likewise. A percentage is null where the mean size is within the margin. Agreement between methods doesn't show that they're right.", "quantities": [{"quantity": "adsorption energy, in eV", "methods_and_checks": ["Plane-wave PAW DFT, with one adsorbate in a periodic slab's cell. A learned potential proposed the poses, r²SCAN+rVV10 relaxed the best, and the other functionals took its lowest structure, which they relaxed again on metals and left as it was elsewhere, so another form may be lower in them. Each value is for the lowest structure found in which the adsorbate stays whole, counted from the clean slab and the free adsorbate, and is negative for binding. A member that reacted in every start, or in effect in its lowest structure, is missing. Reactions weren't searched for and no barrier was calculated, so a member with no remark on a lower product may be only metastable too. Members can also differ in their cell, as each one's coverage shows, and unlike surfaces in their slab's thickness and in how fully they're ended."], "members": [{"member": "NH3", "note": "0.7 per nm²; hydrogen-bonded, reaching below the outermost atoms; its class is unchecked against measurements", "r²SCAN+rVV10": -0.37, "rev-vdW-DF2": -0.36, "RPBE-D3": -0.37, "HSE06-D3": -0.4, "ωB97M-V": -0.38}, {"member": "HNMe2", "note": "0.7 per nm²; no bond to the surface, reaching below the outermost atoms; its class is unchecked against measurements", "r²SCAN+rVV10": -0.51, "rev-vdW-DF2": -0.48, "RPBE-D3": -0.5, "HSE06-D3": -0.55, "ωB97M-V": -0.55}, {"member": "NMe3", "note": "0.7 per nm²; no bond to the surface, reaching below the outermost atoms; its class is unchecked against measurements", "r²SCAN+rVV10": -0.52, "rev-vdW-DF2": -0.49, "RPBE-D3": -0.5, "HSE06-D3": -0.56, "ωB97M-V": -0.57}], "agreement": {"margin": 0.05, "all methods": {"on_each_member's_sign": {"agree": 3, "disagree": 0}, "on_each_pair's_order": {"agree": 2, "disagree": 0, "too_close_to_tell": 1}}, "rev-vdW-DF2 against r²SCAN+rVV10": {"on_each_member's_sign": {"agree": 3, "disagree": 0}, "on_each_pair's_order": {"agree": 2, "disagree": 0, "too_close_to_tell": 1}, "mean_difference": 0.0233, "mean_absolute_difference_as_percent_of_the_mean_size": 5.0, "mean_absolute_difference_in_changes_between_members_as_percent_of_their_mean_size": 13.3}, "RPBE-D3 against r²SCAN+rVV10": {"on_each_member's_sign": {"agree": 3, "disagree": 0}, "on_each_pair's_order": {"agree": 2, "disagree": 0, "too_close_to_tell": 1}, "mean_difference": 0.01, "mean_absolute_difference_as_percent_of_the_mean_size": 2.1, "mean_absolute_difference_in_changes_between_members_as_percent_of_their_mean_size": 13.3}, "HSE06-D3 against r²SCAN+rVV10": {"on_each_member's_sign": {"agree": 3, "disagree": 0}, "on_each_pair's_order": {"agree": 2, "disagree": 0, "too_close_to_tell": 1}, "mean_difference": -0.0367, "mean_absolute_difference_as_percent_of_the_mean_size": 7.9, "mean_absolute_difference_in_changes_between_members_as_percent_of_their_mean_size": 6.7}, "ωB97M-V against r²SCAN+rVV10": {"on_each_member's_sign": {"agree": 3, "disagree": 0}, "on_each_pair's_order": {"agree": 2, "disagree": 0, "too_close_to_tell": 1}, "mean_difference": -0.0333, "mean_absolute_difference_as_percent_of_the_mean_size": 7.1, "mean_absolute_difference_in_changes_between_members_as_percent_of_their_mean_size": 26.7}}}]}